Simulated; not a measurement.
{"property": "cleavage with guests", "host": "Rh", "host_structure": "fcc", "plane": "(1 1 1)", "guest": "Y on Rh sites", "coverage": "4.0 per nm², which is 1 in 4 of the plane's own cells", "series": ["The cleavage of fcc Rh on (1 1 1), with guests on Rh sites, 1 in 4 cells", "The cleavage of fcc Rh on (1 1 1), with Y on Rh sites"], "definition": "The guests lie in an ordered sheet at the cut. The work of separation is the energy to part the crystal at a cut, per unit area, and so is the sum of the two new faces' energies. The rigid one moves the two sides apart with no atom relaxed, and the traction is its slope with the opening. The relaxed work's change for each guest is the guest's energy on the new face less that in the crystal, which is the segregation energy in Rice and Wang's theory of embrittlement. A negative one weakens the crystal. The number of guests is fixed, as in a fast fracture, and every cell is neutral. The relaxed work takes them from their lowest form in the crystal to their lowest on a face, and the rigid one parts the crystal as it has relaxed around them. The rigid values are those of one cut. The cut one layer further along, or one that leaves the guests on the other half, can be weaker. Other defects of the same atoms in the crystal, such as an interstitial guest beside a vacancy, weren't searched, and may be lower. The z axis is the plane's normal, so a slab's upper face is (1 1 1).", "method": "r²SCAN in VASP 6.6.1 (a patched build), on 28 sites that are 15.4 Å thick, in a cell of 5.37 × 5.37 Å at 60°, with about 12.5 Å of vacuum once they're apart. The learned potential PET-MAD ranked the plane's cuts, of which r²SCAN's lowest was taken, and searched the clean faces for a reconstruction in this cell. It then relaxed the guest from the faces' outermost Rh sites, and from each sort of Rh site in the crystal, in 22 relaxations. r²SCAN relaxed the lowest forms, and every value and structure here is DFT's. In the crystal the plane's lattice and the cell's lean were held, and its height relaxed on the coarser mesh, so the traction at no opening isn't quite zero. Moments were tried with the guest in the crystal and on a face. In the guest's relaxations, the host's own atoms were given moments only on a face whose clean form has some. Proposed forms in which a layer peels off, or a whole dense plane of a clean face slides onto other sites, were left out, since in a metastable crystal they begin another phase. The slab's middle, with 4 of its atoms, was held as in the crystal. The rest was relaxed on 25 k-points, and the energy is on 75 k-points, with Methfessel–Paxton smearing of 0.16 eV and, where its faces differ, a dipole correction. A relaxation had that only if the slab has a gap and its two vacuum levels differ by over 1 eV. The closed cell has the same points in the plane, and its cut was opened by lengthening its third vector, with fewer points along that as it opens, which can move the curve's tail by up to 3% of the work. All values are from plane waves to 600 eV and the PAW datasets Rh_sv_GW and Y_sv. Stresses were corrected for the basis's Pulay stress. Moments, parallel on each face, were tried on any d elements among the atoms that lose bonds. A magnetic state is given if it's over 4 meV lower, so where moments are just setting in, a traction can be too high by a few per cent of the peak. PBEsol, RPBE and r²SCAN+rVV10 repeated the key energies, and the traction at r²SCAN's peak, as single points on its structures, strained to their own lattices, but for r²SCAN+rVV10, which is on r²SCAN's. The other functionals had the starting moments of r²SCAN's magnetic states, and tried no others. Bader's charges are from critic2. Neighbours are listed out to 3.28 Å, or to 1.22 times the nearest one's distance if that is more, and gaps are those on the k-mesh. There is no spin–orbit coupling, zero-point motion or temperature.", "known_errors": "On the cases calculated so far, the main method missed its check against published measurements, most of them taken from abstracts or at second hand: against solutes' measured enthalpies of segregation to elements' surfaces, the sign was right in 63 of 69. The size was off by 85% (0.33 eV) at the median of 30, and typically 1.7 times the measured one, and the order was right in 87% of the pairs whose measurements differ by over 30%. In a few tests, a finer k-mesh, a thicker slab or single points in a second code, our DFT code, moved a guest's change in the relaxed work by about 0.01 eV, or under 1% of its cell's work. A harder search of 9 random cases moved none by over 0.01 eV. Those forms are included, but a face, or a guest on a site, may have a lower one too. The changes in the rigid work and the traction depend far more on the guest's form, and on how it lies to the cut: with N in AlN, two equally low forms give the first as 0.0 and −1.0 eV. ", "doubts": ["Some of these results are doubtful; see the notes after them."], "change_in_the_relaxed_work_eV_per_guest": {"r2SCAN": -1.37, "PBEsol": -1.48, "RPBE": -1.15, "r2SCAN+rVV10": -1.46}, "agreement_on_that_change": "The methods agree on the sign. They span 0.33 eV, or 24% of their mean size.", "change_in_the_relaxed_work_percent": {"r2SCAN": -19.3, "PBEsol": -19.6, "RPBE": -19.6, "r2SCAN+rVV10": -17.6}, "change_in_the_rigid_work_eV_per_guest": {"r2SCAN": -0.69, "PBEsol": -0.76, "RPBE": -0.57, "r2SCAN+rVV10": -0.77}, "change_in_the_peak_traction_percent": {"r2SCAN": -15.8, "PBEsol": -16.2, "RPBE": -16.5, "r2SCAN+rVV10": -15.4}, "agreement_on_the_traction's_change": "The methods agree on the sign. They span 1.1 percentage points, or 7% of their mean size.", "relaxed_work_of_separation_J_per_m2": {"with_guests": {"r2SCAN": 3.67, "PBEsol": 3.95, "RPBE": 2.94, "r2SCAN+rVV10": 4.38}, "clean": {"r2SCAN": 4.54, "PBEsol": 4.91, "RPBE": 3.65, "r2SCAN+rVV10": 5.32}}, "peak_traction_GPa": {"with_guests": {"r2SCAN": 29.1, "PBEsol": 31.7, "RPBE": 24.9, "r2SCAN+rVV10": 31.4}, "clean": {"r2SCAN": 34.5, "PBEsol": 37.8, "RPBE": 29.8, "r2SCAN+rVV10": 37.1}}, "cut": {"bonds_broken_in_the_cell": "12 Rh–Rh of 2.69 Å", "outermost_atoms": "4 Rh on both faces", "gap_between_its_atomic_planes_ang": 2.19}, "perfect_crystal_r2SCAN": {"space_group": "Fm-3m (225)", "conventional_cell_to_which_the_indices_refer": {"a_ang": 3.8}, "atoms": [{"element": "Rh", "neighbours_ang": "12 Rh at 2.687", "bader_charge_e": 0.0}]}, "guest_in_the_crystal_r2SCAN": {"distance_from_the_cut's_middle_ang": 1.16, "neighbours_ang": "6 Rh at 2.687, 6 Rh at 2.809", "bader_charge_e": 1.58, "expansion_along_the_normal_on_the_coarser_mesh_ang": 0.23, "that_on_the_finer_mesh_estimated_from_its_remaining_stress_ang": 0.21, "starts_on_the_coarser_mesh": [{"start": "one of the search's", "ended": "as the one given"}], "structure": {"cell_ang": [[5.374, 0.0, 0.0], [2.687, 4.654, 0.0], [-2.687, -1.551, 15.592]], "atoms_ang": ["Rh 1.344 0.776 1.090", "Rh 2.684 1.550 3.366", "Rh 4.031 2.327 5.582", "Rh 5.370 3.100 7.782", "Rh 6.718 3.879 9.917", "Rh 8.037 4.640 12.156", "Rh 2.662 3.117 1.209", "Rh 4.031 3.882 3.366", "Rh 5.370 4.657 5.583", "Rh 6.718 5.435 7.782", "Rh 8.059 6.207 9.998", "Rh 9.405 7.010 12.156", "Rh 10.749 7.757 14.479", "Rh 4.031 0.747 1.209", "Rh 5.377 1.550 3.366", "Rh 6.718 2.322 5.583", "Rh 8.066 3.100 7.782", "Rh 9.405 3.875 9.998", "Rh 10.773 4.640 12.156", "Rh 12.092 5.430 14.479", "Rh 5.399 3.117 1.209", "Rh 6.718 3.879 3.448", "Rh 8.066 4.657 5.583", "Rh 9.405 5.430 7.782", "Rh 10.751 6.207 9.998", "Rh 12.092 6.981 12.275", "Rh 13.436 7.757 14.479", "Y 9.405 5.430 14.479"]}}, "guest_on_a_face_r2SCAN": {"face": "upper", "height_over_the_host's_outermost_atom_ang": 0.73, "neighbours_ang": "6 Rh at 2.784, 3 Rh at 3.269", "bader_charge_e": 1.65, "work_function_eV": {"upper_face": 3.41, "lower_face": 5.14}, "starts_on_the_coarser_mesh": [{"start": "one of the search's", "ended": "as the one given"}], "structure": {"cell_ang": [[5.374, 0.0, 0.0], [2.687, 4.654, 0.0], [0.0, 0.0, 25.7]], "atoms_ang": ["Rh 1.344 0.775 6.289", "Rh 2.688 1.552 8.439", "Rh 4.031 2.327 10.625", "Rh 5.375 3.103 12.832", "Rh 6.718 3.878 14.996", "Rh 8.065 4.656 17.217", "Rh 2.688 3.102 6.297", "Rh 4.031 3.877 8.439", "Rh 5.373 4.655 10.618", "Rh 6.718 5.430 12.832", "Rh 8.062 6.206 15.044", "Rh 9.405 6.977 17.217", "Rh 10.765 7.748 19.367", "Rh 4.031 0.776 6.297", "Rh 5.373 1.552 8.439", "Rh 6.718 2.325 10.618", "Rh 8.062 3.103 12.832", "Rh 9.405 3.878 15.044", "Rh 10.745 4.656 17.217", "Rh 12.092 5.448 19.367", "Rh 5.374 3.102 6.297", "Rh 6.718 3.878 8.445", "Rh 8.063 4.655 10.618", "Rh 9.405 5.430 12.832", "Rh 10.749 6.206 15.044", "Rh 12.092 6.981 17.249", "Rh 13.420 7.748 19.367", "Y 9.405 5.430 20.096"]}}, "clean_slab_r2SCAN": {"work_function_eV": 5.12, "largest_move_from_the_crystal's_sites_ang": 0.05}, "rigid_opening_with_guests_r2SCAN": {"columns": ["opening_ang", "energy_J_per_m2", "traction_GPa", "largest_moment_muB"], "rows": ["0 | 0.0 | 0.31 | –", "0.25 | 0.355 | 23.9 | –", "0.45 | 0.896 | 28.9 | –", "0.5 | 1.041 | 29.1 | –", "0.65 | 1.471 | 28.1 | –", "0.9 | 2.124 | 23.9 | –", "1.4 | 3.072 | 14.4 | –", "2.2 | 3.792 | 5.09 | 0.45", "apart | 4.15 | – | 0.48"]}, "rigid_opening_clean_r2SCAN": {"columns": ["opening_ang", "energy_J_per_m2", "traction_GPa"], "rows": ["0 | 0.0 | 0.17", "0.25 | 0.437 | 29.2", "0.45 | 1.093 | 34.5", "0.65 | 1.77 | 32.6", "0.9 | 2.513 | 26.8", "1.4 | 3.545 | 15.1", "2.2 | 4.276 | 4.88", "apart | 4.594 | –"]}, "notes_on_the_results": {"doubts": ["From either of two starts, a single point for PBEsol's value kept under half the moments of the state that it repeats, so it may be another magnetic state's.", "From either of two starts, a single point for RPBE's value kept under half the moments of the state that it repeats, so it may be another magnetic state's.", "r²SCAN gave the host's atoms at the faces moments of up to 0.48 μB, though the crystal isn't a magnet. It tends to overstate metals' magnetism."]}, "run_times": ["r²SCAN relaxation of the crystal, in VASP (1 atoms): 168 s on 16 vCPUs (AMD EPYC).", "a search of cuts and their faces on the learned potential PET-MAD (7 atoms): 60 s on 16 vCPUs (Intel Xeon).", "r²SCAN relaxation of a slab, in VASP (7 atoms): 399 s on 16 vCPUs (AMD EPYC).", "r²SCAN trial of moments, in VASP (7 atoms): 632 s on 16 vCPUs (AMD EPYC).", "r²SCAN relaxation of a slab, from a shake, in VASP (7 atoms): 745 s on 16 vCPUs (AMD EPYC).", "a search of faces in a wider cell on the learned potential PET-MAD (28 atoms): 215 s on 16 vCPUs (AMD EPYC).", "r²SCAN relaxation of a slab, in VASP, 2 runs (28 atoms): 482 to 1,514 s each on 32 vCPUs (AMD EPYC).", "r²SCAN trial of moments, in VASP, 3 runs (28 atoms): 1,154 to 1,939 s each on 32 vCPUs (AMD EPYC).", "r²SCAN relaxation of a slab, from a shake, in VASP (28 atoms): 6,677 s on 32 vCPUs (AMD EPYC).", "a search of a guest's sites on the learned potential PET-MAD (28 atoms): 55 s on 16 vCPUs (Intel Xeon).", "r²SCAN single point of the closed cell, in VASP, 3 runs (28 atoms): 384 to 1,432 s each on 32 vCPUs (AMD EPYC, Intel Xeon).", "r²SCAN single point of a slab, in VASP, 4 runs (28 atoms): 1,616 to 2,966 s each on 32 vCPUs (AMD EPYC, Intel Xeon).", "r²SCAN single point of a partly opened cut, in VASP, 13 runs (28 atoms): 842 to 5,403 s each on 32 vCPUs (AMD EPYC, Intel Xeon).", "PBEsol relaxation of the crystal, in VASP (1 atoms): 27 s on 16 vCPUs (AMD EPYC).", "PBEsol single point of the closed cell, in VASP, 2 runs (28 atoms): 501 to 685 s each on 32 vCPUs (AMD EPYC).", "PBEsol single point of a slab, in VASP, 5 runs (28 atoms): 475 to 4,434 s each on 32 vCPUs (AMD EPYC, Intel Xeon).", "PBEsol single point of a partly opened cut, in VASP, 2 runs (28 atoms): 564 to 798 s each on 32 vCPUs (AMD EPYC).", "RPBE relaxation of the crystal, in VASP (1 atoms): 35 s on 16 vCPUs (AMD EPYC).", "RPBE single point of the closed cell, in VASP, 2 runs (28 atoms): 401 to 714 s each on 32 vCPUs (AMD EPYC).", "RPBE single point of a slab, in VASP, 5 runs (28 atoms): 646 to 3,688 s each on 32 vCPUs (AMD EPYC, Intel Xeon).", "RPBE single point of a partly opened cut, in VASP, 2 runs (28 atoms): 744 to 758 s each on 32 vCPUs (AMD EPYC, Intel Xeon).", "r²SCAN+rVV10 single point of the closed cell, in VASP, 2 runs (28 atoms): 573 to 1,207 s each on 32 vCPUs (AMD EPYC).", "r²SCAN+rVV10 single point of a slab, in VASP, 4 runs (28 atoms): 882 to 3,765 s each on 32 vCPUs (AMD EPYC, Intel Xeon).", "r²SCAN+rVV10 single point of a partly opened cut, in VASP, 2 runs (28 atoms): 1,178 to 1,386 s each on 32 vCPUs (AMD EPYC).", "r²SCAN relaxation of the crystal with its guest, in VASP (28 atoms): 1,405 s on 32 vCPUs (Intel Xeon)."]}